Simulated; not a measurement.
{"property": "how strain changes a point defect's energies", "host": "germanium", "formula": "Ge", "defect": "a vacancy of Ge paired with an interstitial O", "symbol": "v_Ge–O_i", "method": "Plane-wave PAW DFT, in a supercell of 256 sites with one k-point away from Γ, Gaussian smearing of 0.01 eV and no symmetry, at 0 K and without vibrations, dispersion or spin–orbit coupling. Each charge starts from its own lowest site, structure and spin, which a search of many sites, rebonded shapes and random moves had found in r²SCAN and HSE06, without strain and with an older build. Other low shapes or spins were tried again here, and any that came lower was taken. HSE06 relaxed the atoms to 0.005 eV/Å without strain, and to 0.01 at each strain of the series. DD-r²SCAN and r²SCAN each moved the atoms again, without strain. Each method has its own lattice and elastic constants, and its cutoff's middle is 510 eV in HSE06, 570 eV in DD-r²SCAN and 570 eV in r²SCAN. DD-r²SCAN is a dielectric-dependent global hybrid on r²SCAN, whose 5.8% of exact exchange is the inverse of r²SCAN's optical permittivity. Each relaxed cell was searched for lower electronic states, with an open shell's net spin held. A strained one starts from the unstrained structure and magnetic order, so another form may come lower under strain. Dipoles come from the stress less the perfect supercell's, averaged over the defect's own symmetry. Charged formation energies have Kumagai and Oba's correction, with r²SCAN's static permittivity and its slope in the strain. Their dipoles take the band edge's own slope, in place of the program's estimated offset.", "known_error": "Against measurements, and as a share of their mean size, HSE06 missed the volumes of 12 dopants in Si, Ge, GaAs and diamond by 20% on average, the pressure shifts of 16 levels in Si, Ge, GaAs and InP by 19%, and the traceless dipoles of 6 defects in Si and diamond by 26%, with every clear sign right. Most of those levels' shifts are largely the band's own. No other host was checked, and so no oxide or nitride.", "definitions": "Strain and stress are positive in tension. The conventional cell's a lies along x and its b in the plane of x and y, and tensors are listed as xx, yy, zz, yz, xz and xy. The elastic dipole is minus the formation energy's slope in the strain, with the atoms' chemical potentials fixed. The relaxation volume is that energy's slope in the pressure, where 1 Å³ is 6.24 meV/GPa. It's the crystal's change of volume at a fixed number of sites. An atom's listed neighbours are only its nearest, and may leave out bonds that are over about a tenth longer. So these volumes and the series leave out the new site that a vacancy's atom may take elsewhere, which its formation volume and enthalpy would include. A charged defect's values depend on where its electrons go, and have the Fermi level tied to the valence band's top unless they name the conduction band. Where a strain splits either edge, dipoles and slopes take its mean, while the series takes the highest valence state and the lowest conduction one. Germanium's gap and conduction edge are taken at L, as in the real crystal, though a method can put Γ lower. Under biaxial strain the crystal is a film on the named plane with a free face, and under uniaxial stress a bar along the named direction with free sides, both by linear elasticity. Slopes are for the printed orientation under each equivalent plane or direction. The series takes at each sign the one that lowers the energy most, as if the defect could turn. Each charge is oriented and turned by itself, so the difference of two charges' printed slopes needn't be a level's.", "notes": ["In this host relaxation volumes, and the slopes that follow from them, depend on the supercell's size. In r²SCAN a larger supercell changed 9 of 13 tested states' relaxation volumes in this host by 12 to 36%."], "host_crystal": {"space_group": "Fd-3m", "a_b_c_Å": {"HSE06": [5.686, 5.686, 5.686], "DD-r²SCAN": [5.667, 5.667, 5.667], "r²SCAN": [5.676, 5.676, 5.676]}, "volume_per_atom_Å3": {"HSE06": 22.98, "DD-r²SCAN": 22.75, "r²SCAN": 22.86}, "bulk_modulus_GPa": {"HSE06": 72, "DD-r²SCAN": 74, "r²SCAN": 72}, "elastic_constants_in_HSE06_GPa": {"C11": 128, "C12": 44, "C44": 68}, "band_gap_eV": {"HSE06": 0.74, "DD-r²SCAN": 0.67, "r²SCAN": 0.43}, "gap_under_pressure_meV_per_GPa": {"HSE06": 51.2, "DD-r²SCAN": 48.4, "r²SCAN": 46.5}, "dipole_to_add_per_unit_charge_for_the_conduction_band_in_HSE06_eV": [3.7, 3.7, 3.7, 0.0, 0.0, 0.0]}, "states": [{"charge": 0, "net_spin_μB": 0, "structure_in_HSE06": {"point_group_within_0.04_Å": "mm2", "in_words": "One O has 2 Ge at 1.84 Å, and lies 1.01 Å from a site of Ge, which in the perfect crystal has 4 neighbours at a mean 2.46 Å. The host's other largest moves are Ge by 0.41 Å, Ge by 0.41 Å, Ge by 0.33 Å and Ge by 0.33 Å.", "nearest_atoms_Å": ["O 0.00 0.00 0.00", "Ge 1.23 0.59 -1.23", "Ge -1.23 0.59 1.23", "Ge -1.13 -2.49 -1.13", "Ge 1.13 -2.49 1.13"]}, "Bader_charges_and_volumes_in_HSE06": "O -1.32 e and 15.6 Å³", "elastic_dipole_eV": {"HSE06": [-11.7, 3.8, -11.7, 0.0, -0.5, 0.0], "DD-r²SCAN": [-11.0, 4.0, -11.0, 0.0, -0.2, 0.0], "r²SCAN": [-10.4, 3.9, -10.4, 0.0, 0.0, 0.0]}, "relaxation_volume_Å3": {"HSE06": -14.5, "DD-r²SCAN": -13.0, "r²SCAN": -12.6}, "slopes_of_the_formation_energy": {"meV_per_%_of_biaxial_strain": {"(0 0 1), (1 0 0)": {"HSE06": -3, "DD-r²SCAN": -7, "r²SCAN": -7}, "(0 1 0)": {"HSE06": 260, "DD-r²SCAN": 248, "r²SCAN": 235}}, "meV_per_%_of_strain_under_uniaxial_stress": {"[1 1 0], [1 -1 0], [0 1 1], [0 1 -1]": {"HSE06": -1, "DD-r²SCAN": -3, "r²SCAN": -3}, "[1 0 -1]": {"HSE06": 122, "DD-r²SCAN": 119, "r²SCAN": 115}, "[1 0 1]": {"HSE06": 133, "DD-r²SCAN": 124, "r²SCAN": 116}}}}, {"charge": -1, "net_spin_μB": 1, "structure_in_HSE06": {"point_group_within_0.04_Å": "mm2", "in_words": "One O has 2 Ge at 1.82 Å, and lies 1.09 Å from a site of Ge, which in the perfect crystal has 4 neighbours at a mean 2.46 Å. The host's other largest moves are Ge by 0.36 Å, Ge by 0.35 Å, Ge by 0.32 Å and Ge by 0.32 Å. The largest moments, in μB, are 0.19 on Ge and 0.19 on Ge.", "nearest_atoms_Å": ["O 0.00 0.00 0.00", "Ge 1.24 -0.52 1.23", "Ge -1.23 -0.52 -1.24", "Ge 1.17 2.47 -1.17", "Ge -1.17 2.47 1.17"]}, "Bader_charges_and_volumes_in_HSE06": "O -1.32 e and 15.4 Å³", "elastic_dipole_eV": {"HSE06": [-9.1, 3.0, -9.1, 0.0, -3.8, 0.0], "DD-r²SCAN": [-8.9, 3.0, -8.9, 0.0, -3.8, 0.0], "r²SCAN": [-8.6, 2.9, -8.6, 0.0, -3.6, 0.0]}, "relaxation_volume_Å3": {"HSE06": -11.2, "DD-r²SCAN": -10.7, "r²SCAN": -10.7}, "relaxation_volume_with_the_Fermi_level_at_the_conduction_band_Å3": {"HSE06": -19.4, "DD-r²SCAN": -18.5, "r²SCAN": -18.1}, "slopes_of_the_formation_energy": {"meV_per_%_of_biaxial_strain": {"(0 0 1), (1 0 0)": {"HSE06": -3, "DD-r²SCAN": -3, "r²SCAN": -3}, "(0 1 0)": {"HSE06": 202, "DD-r²SCAN": 199, "r²SCAN": 192}}, "meV_per_%_of_strain_under_uniaxial_stress": {"[1 1 0], [1 -1 0], [0 1 1], [0 1 -1]": {"HSE06": -1, "DD-r²SCAN": -1, "r²SCAN": -1}, "[1 0 -1]": {"HSE06": 60, "DD-r²SCAN": 58, "r²SCAN": 57}, "[1 0 1]": {"HSE06": 138, "DD-r²SCAN": 136, "r²SCAN": 132}}}}, {"charge": -2, "net_spin_μB": 0, "structure_in_HSE06": {"point_group_within_0.04_Å": "mm2", "in_words": "One O lies between the sites, with 2 Ge at 1.81 Å. A site of Ge, which in the perfect crystal has 4 neighbours at a mean 2.46 Å, is empty, with 2 Ge at 2.07 to 2.08 Å and 2 Ge at 2.39 Å from its middle. The host's other largest moves are Ge by 0.40 Å, Ge by 0.40 Å, Ge by 0.32 Å and Ge by 0.32 Å.", "nearest_atoms_Å": ["O 0.00 -0.61 0.00", "Ge 1.25 -1.01 1.24", "Ge -1.24 -1.01 -1.25", "Ge 1.17 1.86 -1.17", "Ge -1.16 1.87 1.16"]}, "Bader_charges_and_volumes_in_HSE06": "O -1.33 e and 15.0 Å³", "elastic_dipole_eV": {"HSE06": [-6.6, 2.4, -6.6, 0.0, -7.5, 0.0], "DD-r²SCAN": [-6.5, 2.3, -6.5, 0.0, -7.4, 0.0], "r²SCAN": [-6.4, 2.3, -6.4, 0.0, -6.8, 0.0]}, "relaxation_volume_Å3": {"HSE06": -8.0, "DD-r²SCAN": -7.7, "r²SCAN": -7.7}, "relaxation_volume_with_the_Fermi_level_at_the_conduction_band_Å3": {"HSE06": -24.4, "DD-r²SCAN": -23.2, "r²SCAN": -22.6}, "slopes_of_the_formation_energy": {"meV_per_%_of_biaxial_strain": {"(0 0 1), (1 0 0)": {"HSE06": -4, "DD-r²SCAN": -3, "r²SCAN": -4}, "(0 1 0)": {"HSE06": 149, "DD-r²SCAN": 145, "r²SCAN": 144}}, "meV_per_%_of_strain_under_uniaxial_stress": {"[1 1 0], [1 -1 0], [0 1 1], [0 1 -1]": {"HSE06": -2, "DD-r²SCAN": -2, "r²SCAN": -2}, "[1 0 -1]": {"HSE06": -4, "DD-r²SCAN": -4, "r²SCAN": 1}, "[1 0 1]": {"HSE06": 149, "DD-r²SCAN": 147, "r²SCAN": 140}}}}], "levels": [{"transition": "(0/-1)", "above_the_valence_band_eV": {"HSE06": 0.32, "DD-r²SCAN": 0.25, "r²SCAN": 0.16}, "growth_of_its_distance_from_the_valence_band_meV_per_GPa": {"HSE06": 20, "DD-r²SCAN": 14, "r²SCAN": 12}, "growth_of_its_distance_from_the_conduction_band_meV_per_GPa": {"HSE06": 31, "DD-r²SCAN": 34, "r²SCAN": 34}}, {"transition": "(-1/-2)", "above_the_valence_band_eV": {"HSE06": 0.59, "DD-r²SCAN": 0.55, "r²SCAN": 0.42}, "growth_of_its_distance_from_the_valence_band_meV_per_GPa": {"HSE06": 20, "DD-r²SCAN": 19, "r²SCAN": 18}, "growth_of_its_distance_from_the_conduction_band_meV_per_GPa": {"HSE06": 31, "DD-r²SCAN": 30, "r²SCAN": 28}}], "agreement_of_the_methods": "Each of the defect's volumes and slopes has 3 methods. Of the 17 that aren't close to zero, they agree on every sign, and their range is a median 6% of the largest size. They agree on the order of the charges' volumes.", "series_in_HSE06": {"hydrostatic_pressure": {"volume_change_%": [-1.5, 0.0, 1.5], "pressure_GPa": [1.12, 0.0, -1.04], "band_gap_eV": [0.796, 0.74, 0.686], "charge_0": {"change_in_formation_energy_meV": [-106, 0, 89], "mean_distance_from_O_to_its_2_nearest_Ge_Å": [1.835, 1.836, 1.836]}, "charge_-1": {"change_in_formation_energy_meV": [-84, 0, 70], "mean_distance_from_O_to_its_2_nearest_Ge_Å": [1.819, 1.82, 1.822]}, "charge_-2": {"change_in_formation_energy_meV": [-64, 0, 50], "mean_distance_from_O_to_its_2_nearest_Ge_Å": [1.803, 1.806, 1.81], "mean_distance_from_an_empty_site_of_Ge_to_its_neighbours_Å": [2.213, 2.233, 2.253]}, "(0/-1)_above_the_valence_band_eV": [0.346, 0.324, 0.305], "(-1/-2)_above_the_valence_band_eV": [0.609, 0.589, 0.569]}, "biaxial_strain_on_(0 0 1)_unless_another_is_named": {"strain_%": [-2.0, -1.0, 0.0, 1.0, 2.0], "stress_GPa": [-3.05, -1.47, 0.0, 1.36, 2.62], "volume_change_per_unit_strain": 1.3, "band_gap_eV": [0.714, 0.735, 0.74, 0.598, 0.45], "rise_of_the_valence_top_beyond_its_mean_slope_meV": [102, 49, 0, 90, 178], "what_spin–orbit_coupling_would_add_to_that_rise_meV": [1, 1, 0, -35, -53], "charge_0": {"plane": ["(0 1 0)", "(0 1 0)", null, "(0 0 1)", "(0 0 1)"], "change_in_formation_energy_meV": [-611, -284, 0, -11, -39], "mean_distance_from_O_to_its_2_nearest_Ge_Å": [1.827, 1.831, 1.836, 1.834, 1.833]}, "charge_-1": {"plane": ["(0 1 0)", "(0 1 0)", null, "(0 0 1)", "(0 0 1)"], "change_in_formation_energy_meV": [-580, -270, 0, -101, -217], "mean_distance_from_O_to_its_2_nearest_Ge_Å": [1.814, 1.817, 1.82, 1.822, 1.822]}, "charge_-2": {"plane": ["(0 1 0)", "(0 1 0)", null, "(0 0 1)", "(0 0 1)"], "change_in_formation_energy_meV": [-564, -263, 0, -196, -411], "mean_distance_from_O_to_its_2_nearest_Ge_Å": [1.802, 1.804, 1.806, 1.809, 1.813], "mean_distance_from_an_empty_site_of_Ge_to_its_neighbours_Å": [2.205, 2.219, 2.233, 2.252, 2.273]}, "(0/-1)_above_the_valence_band_eV": [0.354, 0.338, 0.324, 0.234, 0.145], "(-1/-2)_above_the_valence_band_eV": [0.605, 0.596, 0.589, 0.494, 0.395]}, "uniaxial_stress_along_[1 1 0]_unless_another_is_named": {"strain_%": [-1.0, 0.0, 1.0], "stress_GPa": [-1.42, 0.0, 1.35], "volume_change_per_unit_strain": 0.64, "band_gap_eV": [0.639, 0.74, 0.615], "rise_of_the_valence_top_beyond_its_mean_slope_meV": [68, 0, 43], "what_spin–orbit_coupling_would_add_to_that_rise_meV": [-26, 0, -11], "charge_0": {"direction": ["[1 0 1]", null, "[1 1 0]"], "change_in_formation_energy_meV": [-148, 0, -8], "mean_distance_from_O_to_its_2_nearest_Ge_Å": [1.836, 1.836, 1.835]}, "charge_-1": {"direction": ["[1 0 1]", null, "[1 1 0]"], "change_in_formation_energy_meV": [-212, 0, -52], "mean_distance_from_O_to_its_2_nearest_Ge_Å": [1.816, 1.82, 1.822]}, "charge_-2": {"direction": ["[1 0 1]", null, "[1 0 -1]"], "change_in_formation_energy_meV": [-292, 0, -95], "mean_distance_from_O_to_its_2_nearest_Ge_Å": [1.802, 1.806, 1.805], "mean_distance_from_an_empty_site_of_Ge_to_its_neighbours_Å": [2.231, 2.233, 2.247]}, "(0/-1)_above_the_valence_band_eV": [0.26, 0.324, 0.28], "(-1/-2)_above_the_valence_band_eV": [0.508, 0.589, 0.546]}}, "run_times": ["HSE06 relaxation and search for lower states of the perfect supercell, in the DFT code (256 atoms): 115 s on one H200.", "HSE06 relaxation and search for lower states, in the DFT code, 3 runs (256 atoms): 134 to 147 s each on one H200.", "HSE06 relaxations and searches for lower states under strain of the perfect supercell, in the DFT code, 3 runs (256 atoms): 223 to 445 s each on one H100.", "HSE06 relaxations and searches for lower states under strain of the perfect supercell, in the DFT code, 3 runs (256 atoms): 219 to 415 s each on one H200.", "HSE06 relaxations and searches for lower states under strain, in the DFT code, 3 runs (256 atoms): 1,015 to 1,044 s each on one H200.", "r²SCAN relaxation and search for lower states of the perfect supercell, in the DFT code (256 atoms): 295 s on 32 vCPUs (AMD EPYC).", "r²SCAN relaxation, in the DFT code, 4 runs (256 atoms): 172 to 454 s each on 32 vCPUs (AMD EPYC).", "DD-r²SCAN relaxation and search for lower states of the perfect supercell, in the DFT code (256 atoms): 132 s on one H200.", "DD-r²SCAN relaxation and search for lower states, in the DFT code, 3 runs (256 atoms): 145 to 171 s each on one H200.", "r²SCAN relaxation and search for lower states, in the DFT code, 3 runs (256 atoms): 492 to 812 s each on 32 vCPUs (AMD EPYC)."]}